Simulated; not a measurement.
{"title": "Ordered monolayers of R–SH (R = dodecyl) on bare TiN(100)", "method": "Plane-wave PAW DFT in VASP 6.6.1, at 0 K with no vibrations. rev-vdW-DF2 relaxed the structures, and r²SCAN+rVV10, optB88-vdW and BEEF-vdW are single points on those. The three vdW-DFs use VASP's recommended PAW datasets at 500 eV, and r²SCAN+rVV10 harder ones at 600 eV. The single points have real-space projectors, a dipole correction and on a metal a finer mesh of k-points than the relaxations. Smearing is Gaussian, of 0.15 eV on a metal and otherwise 0.03, and energies are extrapolated to none. At each density, rigid molecules with extended chains were packed from random starts, the learned potential PET-MAD-S with D3 relaxed and varied the best of those, and DFT relaxed the lowest few. The free molecule is the lowest of up to four conformers, with its chain extended.", "known_errors": "This kind of calculation missed our marks against measured monolayers, each of which was compared at its measured density, or else at the one with the lowest energy per molecule. For 33 layers the change of work function was off by 0.5 to 0.6 eV (69 to 87%, by the functional), mostly too negative, which is about as poor as guessing one value. Only 8 of those were measured from a clean face, and there rev-vdW-DF2 was off by 0.4 eV (56%). The tilts of 22 were off by 23° (109%), mostly too large. The thicknesses of 13 were off by 18%, and the densities of 18 by 19%, both mostly too small. The energies are unchecked. A second, harder search of 55 random layers found a packing over 0.1 eV lower for 3 of them, by up to 0.3 eV (16%). It moved their changes of work function, which depend strongly on the packing, by about 0.14 eV (12%) on average, and by up to 1.6 eV. Finer k-points moved 16 layers' energies by at most 0.02 eV (0.3% on average). The layer is a perfect crystal with at most three molecules in its cell, on a flat face. So small a cell can space the heads unevenly, which overstates a layer's crowding. A real layer has disordered chains, domains and pinholes, and may rebuild the face, as thiolates do on Cu, Ag and Au by binding adatoms. The search started from the stated form of the head, with acidic protons free to move, so another form may be lower. No barrier to forming the layer, or to its falling apart, was calculated. The energies leave out the entropy that a gas loses on binding, and any solvent, so they don't by themselves say which density forms. ", "face": {"name": "bare TiN(100)", "made": "The slab was cut from the bulk crystal, with 4 atomic layers. The lowest 2 are held at the bulk's places. It keeps the lattice constants of r²SCAN+rVV10, and was relaxed again in each layer's own cell."}, "molecule": {"formula": "C₁₂H₂₆S", "smiles": "SCCCCCCCCCCCC", "R": "dodecyl"}, "equation": "R–SH → RS* + ½ H₂", "notation": "* marks what is on the face, and a negative energy is downhill from the clean face and the gas. A tilt is from the face's normal, and the thickness runs from the clean face's highest atom to each molecule's highest, both other than H, and is averaged over the cell's molecules. The change of work function is that of the vacuum level over the face, against that under the slab.", "layers": [{"molecules_per_nm²": 4.48, "area_per_molecule_Å²": 22.3, "molecules_in_the_cell": 2, "k_points": "6×6", "energy_of_the_equation_per_molecule_eV": {"rev-vdW-DF2": -2.14, "r²SCAN+rVV10": -2.32, "optB88-vdW": -2.63, "BEEF-vdW": -1.61}, "energy_per_area_in_rev-vdW-DF2_eV_per_nm²": -9.6, "change_of_work_function_eV": {"rev-vdW-DF2": 0.87, "r²SCAN+rVV10": 1.08, "optB88-vdW": 0.92, "BEEF-vdW": 1.02}, "work_function_of_the_clean_slab_eV": {"rev-vdW-DF2": 3.19, "r²SCAN+rVV10": 2.78, "optB88-vdW": 3.18, "BEEF-vdW": 3.14}, "tilt_of_each_tail_degrees": [40, 40], "thickness_Å": 13.9, "gauche_bonds_within_the_cell's_tails": 0, "each_molecule's_bonds_to_the_face_Å": ["S–Ti 2.54, S–Ti 2.70", "S–Ti 2.58, S–Ti 2.66"], "packings_relaxed_with_the_potential": 80, "DFT's_other_packings_above_it_eV_per_molecule": [0.03, 0.13]}, {"molecules_per_nm²": 3.74, "area_per_molecule_Å²": 26.8, "molecules_in_the_cell": 1, "k_points": "7×10", "energy_of_the_equation_per_molecule_eV": {"rev-vdW-DF2": -2.05, "r²SCAN+rVV10": -2.28, "optB88-vdW": -2.55, "BEEF-vdW": -1.36}, "energy_per_area_in_rev-vdW-DF2_eV_per_nm²": -7.6, "change_of_work_function_eV": {"rev-vdW-DF2": 0.88, "r²SCAN+rVV10": 1.06, "optB88-vdW": 0.92, "BEEF-vdW": 1.0}, "work_function_of_the_clean_slab_eV": {"rev-vdW-DF2": 3.2, "r²SCAN+rVV10": 2.8, "optB88-vdW": 3.2, "BEEF-vdW": 3.15}, "tilt_of_each_tail_degrees": [53], "thickness_Å": 11.4, "gauche_bonds_within_the_cell's_tails": 0, "each_molecule's_bonds_to_the_face_Å": ["S–Ti 2.59, S–Ti 2.68"], "packings_relaxed_with_the_potential": 56, "DFT's_other_packings_above_it_eV_per_molecule": [0.0, 0.08]}, {"molecules_per_nm²": 3.2, "area_per_molecule_Å²": 31.2, "molecules_in_the_cell": 2, "k_points": "5×6", "energy_of_the_equation_per_molecule_eV": {"rev-vdW-DF2": -2.09, "r²SCAN+rVV10": -2.27, "optB88-vdW": -2.56, "BEEF-vdW": -1.61}, "energy_per_area_in_rev-vdW-DF2_eV_per_nm²": -6.7, "change_of_work_function_eV": {"rev-vdW-DF2": 0.84, "r²SCAN+rVV10": 1.02, "optB88-vdW": 0.88, "BEEF-vdW": 0.95}, "work_function_of_the_clean_slab_eV": {"rev-vdW-DF2": 3.18, "r²SCAN+rVV10": 2.79, "optB88-vdW": 3.19, "BEEF-vdW": 3.14}, "tilt_of_each_tail_degrees": [57, 56], "thickness_Å": 10.8, "gauche_bonds_within_the_cell's_tails": 0, "each_molecule's_bonds_to_the_face_Å": ["S–Ti 2.54, S–Ti 2.73", "S–Ti 2.56, S–Ti 2.72"], "packings_relaxed_with_the_potential": 80, "DFT's_other_packings_above_it_eV_per_molecule": [0.05, 0.18]}], "between_the_densities": {"molecules_per_nm²_with_the_lowest_energy_per_molecule": {"rev-vdW-DF2": 4.48, "r²SCAN+rVV10": 4.48, "optB88-vdW": 4.48, "BEEF-vdW": 4.48}, "one_density_is_within_0.05_eV_of_the_lowest_in_every_method": true, "energy_of_each_added_molecule_eV": {"from 3.20 to 3.74 per nm²": {"rev-vdW-DF2": -1.8, "r²SCAN+rVV10": -2.3, "optB88-vdW": -2.4, "BEEF-vdW": 0.1}, "from 3.74 to 4.48 per nm²": {"rev-vdW-DF2": -2.6, "r²SCAN+rVV10": -2.5, "optB88-vdW": -3.1, "BEEF-vdW": -2.9}}, "note": "An added molecule's energy is a small difference between two layers, which magnifies their errors several times."}, "structure_of_one_layer": {"molecules_per_nm²": 4.48, "cell_Å": [[5.799, 3.314, 0.0], [-3.314, 5.799, 0.0], [0.0, 0.0, 42.0]], "atoms_Å": ["Ti -0.41 2.07 1.00 held", "N 1.66 2.49 1.00 held", "Ti 1.66 2.49 3.11 held", "N 3.73 2.90 3.11 held", "Ti 3.70 2.92 5.23", "N -0.00 -0.00 5.24", "Ti -0.00 -0.01 7.21", "N 2.84 7.08 7.29", "Ti 1.24 4.56 1.00 held", "N 3.31 4.97 1.00 held", "Ti 3.31 4.97 3.11 held", "N -0.41 2.07 3.11 held", "Ti -0.40 2.10 5.22", "N 1.66 2.48 5.27", "Ti 1.70 2.49 7.39", "N -1.27 6.15 7.26", "Ti 2.90 7.04 1.00 held", "N -0.83 4.14 1.00 held", "Ti -0.83 4.14 3.11 held", "N 1.24 4.56 3.11 held", "Ti 1.24 4.56 5.27", "N 3.32 4.98 5.28", "Ti 3.31 5.03 7.39", "N 3.76 2.96 7.31", "Ti -1.24 6.21 1.00 held", "N 0.83 6.63 1.00 held", "Ti 0.83 6.63 3.11 held", "N 2.90 7.04 3.11 held", "Ti 2.88 7.02 5.23", "N -0.83 4.14 5.27", "Ti -0.81 4.10 7.39", "N -0.35 2.04 7.27", "Ti 3.73 2.90 1.00 held", "N 0.00 0.00 1.00 held", "Ti 0.00 0.00 3.11 held", "N -1.24 6.21 3.11 held", "Ti -1.22 6.20 5.22", "N 0.82 6.63 5.28", "Ti 0.78 6.63 7.38", "N 1.24 4.56 7.47", "S 2.59 1.46 9.53", "C 3.22 2.70 10.72", "C 2.12 3.54 11.37", "C 2.68 4.30 12.58", "C 1.66 5.18 13.31", "C 2.28 5.88 14.53", "C 1.32 6.80 15.28", "C 1.97 7.49 16.47", "C 1.03 8.43 17.23", "C 1.69 9.10 18.44", "C 0.76 10.04 19.21", "C 1.42 10.70 20.41", "C 0.48 11.63 21.18", "H 3.96 3.36 10.22", "H 3.76 2.13 11.49", "H 1.28 2.89 11.67", "H 1.70 4.25 10.62", "H 3.09 3.56 13.30", "H 3.54 4.91 12.26", "H 1.25 5.93 12.62", "H 0.80 4.56 13.64", "H 2.67 5.11 15.22", "H 3.16 6.46 14.20", "H 0.44 6.22 15.62", "H 0.92 7.56 14.58", "H 2.85 8.06 16.13", "H 2.36 6.72 17.17", "H 0.65 9.20 16.54", "H 0.14 7.86 17.57", "H 2.58 9.67 18.10", "H 2.07 8.32 19.12", "H -0.14 9.47 19.55", "H 0.37 10.82 18.52", "H 2.31 11.27 20.07", "H 1.81 9.92 21.09", "H -0.39 11.08 21.57", "H 0.10 12.43 20.52", "H 0.99 12.12 22.03", "S -1.43 2.85 9.55", "C -2.56 3.91 10.52", "C -1.83 4.59 11.67", "C -2.73 5.59 12.40", "C -2.04 6.30 13.57", "C -2.99 7.25 14.31", "C -2.36 7.95 15.51", "C -3.33 8.87 16.26", "C -2.70 9.56 17.47", "C -3.67 10.48 18.21", "C -3.06 11.15 19.44", "C -4.02 12.09 20.16", "C -3.42 12.76 21.39", "H -3.41 3.30 10.88", "H -2.99 4.68 9.84", "H -0.95 5.11 11.27", "H -1.46 3.82 12.38", "H -3.09 6.35 11.68", "H -3.63 5.07 12.79", "H -1.64 5.55 14.28", "H -1.17 6.87 13.20", "H -3.38 8.01 13.60", "H -3.88 6.68 14.65", "H -1.48 8.54 15.18", "H -1.96 7.19 16.21", "H -4.21 8.28 16.58", "H -3.72 9.63 15.56", "H -2.31 8.79 18.17", "H -1.82 10.14 17.15", "H -4.57 9.90 18.51", "H -4.04 11.26 17.52", "H -2.15 11.70 19.15", "H -2.72 10.37 20.16", "H -4.94 11.54 20.44", "H -4.36 12.87 19.44", "H -2.52 13.33 21.14", "H -3.14 12.01 22.15", "H -4.14 13.45 21.87"]}, "run_times": ["rev-vdW-DF2 relaxation of a molecule in VASP, with the learned potential PET-MAD-S choosing the steps, 2 runs (39 atoms): 254 to 431 s each on 32 vCPUs (AMD EPYC).", "single points of a molecule in VASP, in rev-vdW-DF2, optB88-vdW, BEEF-vdW (39 atoms): 370 s on 32 vCPUs (AMD EPYC).", "single points of a molecule in VASP, in r²SCAN+rVV10 (39 atoms): 375 s on 32 vCPUs (AMD EPYC).", "rev-vdW-DF2 relaxation of a molecule in VASP, with the learned potential PET-MAD-S choosing the steps (2 atoms): 160 s on 8 vCPUs (AMD EPYC).", "single points of a molecule in VASP, in rev-vdW-DF2, optB88-vdW, BEEF-vdW (2 atoms): 206 s on 8 vCPUs (AMD EPYC).", "single points of a molecule in VASP, in r²SCAN+rVV10 (2 atoms): 183 s on 8 vCPUs (AMD EPYC).", "search over packings with the learned potential PET-MAD-S and D3, 2 runs (116 to 132 atoms): 449 to 457 s each on 32 vCPUs (AMD EPYC, Intel Xeon).", "rev-vdW-DF2 relaxation in VASP, with the learned potential PET-MAD-S choosing the steps, 12 runs (56 to 132 atoms): 1,426 to 17,989 s each on 32 vCPUs (AMD EPYC, Intel Xeon).", "rev-vdW-DF2 relaxation in VASP, with the learned potential PET-MAD-S choosing the steps, 5 runs (24 to 40 atoms): 1,069 to 7,498 s each on 16 vCPUs (AMD EPYC, Intel Xeon).", "single points in VASP, in rev-vdW-DF2, optB88-vdW, BEEF-vdW, 5 runs (56 to 132 atoms): 1,663 to 6,438 s each on 32 vCPUs (AMD EPYC, Intel Xeon).", "single points in VASP, in rev-vdW-DF2, optB88-vdW, BEEF-vdW, 3 runs (24 to 40 atoms): 1,987 to 7,409 s each on 16 vCPUs (AMD EPYC).", "single points in VASP, in r²SCAN+rVV10, 6 runs (24 to 132 atoms): 3,061 to 10,729 s each on 32 vCPUs (AMD EPYC, Intel Xeon).", "single points in VASP, in rev-vdW-DF2, with spin, 3 runs (62 to 132 atoms): 639 to 3,082 s each on 32 vCPUs (AMD EPYC, Intel Xeon).", "search over packings with the learned potential PET-MAD-S and D3 (62 atoms): 214 s on 16 vCPUs (AMD EPYC)."]}